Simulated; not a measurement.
{"material": "Fm-3m BaS(100) on R-3m TlErS₂(0001)", "family": "junctions of semiconductors and insulators", "design": {"substrate": "TlErS2", "film": "BaS", "fit": 1}, "method": "One abrupt interface between two stoichiometric slabs in vacuum, at 0 K, with the film strained to the substrate. Indices are on the axes of each space group's standard setting. Each crystal was relaxed beforehand in r²SCAN+rVV10 in VASP. The learned potential PET-MAD ranked its faces and endings, and with D3 chose the arrangement, and but for magnetic metals and some other magnets set the film's thinning and inner displacements and each slab's far face, which DFT holds as they are. r²SCAN+rVV10 in our DFT code (PAW, 480 eV, dipole correction) relaxed up to 6 Å on each side of the interface, and the same atoms of each slab alone, for up to three pairs of endings. The values are those of the pair with the highest work of separation less the cost of its two cuts, which is the potential's less what the bare slabs gain in DFT. Band edges are those of the unstrained bulk crystals in HSE06, plus any spin–orbit shift from r²SCAN in VASP, lined up by the atoms' potentials in each slab's middle, and followed to the interface along any field there.", "check_against_measurements": {"summary": "The valence offsets were compared with published measurements on 103 pairs, whatever face was measured, and the conduction offsets on 40, many of them derived from measured gaps. They were 0.91 and 0.93 eV off (root mean square). Half of the valence offsets were within 0.38 eV, but 19 missed by over 1 eV, and the worst by 3.9 eV. Sorted afterwards, those with a face that is said to be made neutral by a partly filled plane, or with a warning of a field, did no better than predicting no change, and those with a gap of over 6 eV were about 1.2 eV off. The work and the dipole are unchecked. About a fifth of the library was added after this comparison: most of its magnets, ordered alloys and semimetals, every crystal of over 24 atoms, and those with Pr, Nd or a noble gas.", "properties": {"valence offset": {"bar": "missed, with a mean error in a change of 0.92 eV, against a bar of 0.35 and 1.76 for predicting no change", "least_change_taken_as_resolved": "0.95 eV"}, "conduction offset": {"bar": "missed, with a mean error in a change of 0.70 eV, against a bar of 0.35 and 1.42 for predicting no change", "least_change_taken_as_resolved": "0.95 eV"}}}, "known_limit": "Where our DFT code holds a lanthanide's 4f shell in the core, it uses pslibrary's PAW files with an added f projector. That projector was set by agreement with VASP, so a repeat in VASP isn't wholly independent. Our DFT code often warns that a k-mesh, which is shifted off Γ, lacks the crystal's symmetry. For 107 bulk crystals with that warning, the HSE06 gaps were within 0.1 eV of VASP's. Its effect on the slabs is untested.", "warnings": ["The 4f electrons of Er are held in the core, as for a trivalent atom, by pslibrary's PAW files with an added f projector that was set by agreement with VASP.", "Nothing tests how far the two crystals would react in time, or whether this interface could be grown. Other faces, endings or oxygen contents can give very different values."], "caution": "Some of these results are doubtful; see the notes after them.", "substrate": {"formula": "TlErS2", "space_group": "R-3m", "lattice_lengths_A": [3.945, 3.945, 22.409], "face": "(0001)", "cells_in_the_ending": 2, "outer_planes_before_relaxing": "Tl, S₂ at 2.3 Å", "on_the_relaxed_bare_face": "each element's outermost atom lies at a depth of 0.0 Å for Tl, 1.8 Å for S and 3.3 Å for Er", "hse06_gap_eV": 1.81, "r2scan_rvv10_gap_without_spin_orbit_coupling_eV": 1.59, "spin_orbit_coupling_included": true, "bare_ionisation_energy_eV": 4.16, "bare_electron_affinity_eV": 2.35}, "film": {"formula": "BaS", "space_group": "Fm-3m", "lattice_lengths_A": [6.388, 6.388, 6.388], "face": "(100)", "cells_in_the_ending": 1, "outer_planes_before_relaxing": "BaS, BaS at 3.2 Å", "on_the_relaxed_bare_face": "each element's outermost atom lies at a depth of 0.0 Å for Ba and 0.0 Å for S", "note": "The lattice lengths are the unstrained crystal's, and the bare levels the strained film's.", "hse06_gap_eV": 3.07, "r2scan_rvv10_gap_without_spin_orbit_coupling_eV": 2.5, "spin_orbit_coupling_included": true, "bare_ionisation_energy_eV": 4.94, "bare_electron_affinity_eV": 1.88}, "fit": "8 cells of BaS(100) on 12 of TlErS₂(0001), with [03-1] along [1-540], in 161.8 Å² and 240 atoms; the film is strained by +4.3% and −5.0% in the plane and +0.3% along its normal", "values": {"valence_offset_eV": -1.04, "conduction_offset_eV": 0.21, "work_of_separation_J_per_m2": 0.21, "shortest_distance_across_A": 3.36, "interface_dipole_eV": -0.26, "alignment": "straddling (type I), with the lower conduction edge in TlErS₂ and the higher valence edge in TlErS₂"}, "standard_errors": {}, "definitions": {"valence_offset_eV": "The film's valence edge less the substrate's.", "conduction_offset_eV": "The film's conduction edge less the substrate's.", "work_of_separation_J_per_m2": "The energy to part the interface into two relaxed slabs, with the film still strained.", "shortest_distance_across_A": "The shortest distance between an atom of the substrate and one of the film.", "interface_dipole_eV": "How far joining raises the film's levels against the substrate's, from where a common vacuum level puts them."}, "search": ["the learned potential PET-MAD, with D3's dispersion, relaxed 32 placings, and has a work of separation of 0.20 J/m² for this one", "TlErS₂(0001) is made neutral by a partly filled outer plane, and ends, before relaxing and in 2 cells of its face, in Tl, S₂ at 2.3 Å", "BaS ends, before relaxing and in one cell of its face, in BaS, BaS at 3.2 Å", "the potential has no spin, and was given Y in place of Er"], "other_endings": [], "bonding": "shortest distance across 3.36 Å (S–Tl, the film's atom first); contacts within 1.17 times their covalent radii and 0.7 Å of both atoms' shortest: Ba–Tl 4.3 per nm² at 3.49–3.93 Å", "structure": {"cell_A": [[-9.863, 3.417, 0.0], [-7.891, -13.667, 0.0], [0.0, 0.0, 56.0]], "symbols": "Tl S S Er Er S S Tl Tl S S Er Er S S Tl Tl S S Er Er S S Tl Tl S S Er Er S S Tl Tl S S Er Er S S Tl Tl S S Er Er S S Tl Tl S S Er Er S S Tl Tl S S Er Er S S Tl Tl S S Er Er S S Tl Tl S S Er Er S S Tl Tl S S Er Er S S Tl Tl S S Er Er S S Tl Tl S S Er Er S S Tl Tl S S Er Er S S Tl Tl S S Er Er S S Tl Tl S S Er Er S S Tl Tl S S Er Er S S Tl Tl S S Er Er S S Tl Ba S Ba S Ba S Ba S Ba S Ba S Ba S Ba S Ba S Ba S Ba S Ba S Ba S Ba S Ba S Ba S Ba S Ba S Ba S Ba S Ba S Ba S Ba S Ba S Ba S Ba S Ba S Ba S Ba S Ba S Ba S Ba S Ba S Ba S Ba S Ba S Ba S Ba S Ba S Ba S Ba S Ba S Ba S Ba S Ba S Ba S Ba S Ba S", "substrate_atoms": 144, "positions_from_the_learned_potential_A": [[-7.98, -6.88, 7.57], [-9.84, -7.95, 9.5], [-5.95, -7.99, 9.43], [-5.91, -5.68, 10.94], [-7.91, -9.12, 11.02], [-7.86, -6.81, 12.51], [-3.98, -6.85, 12.49], [-5.92, -7.97, 14.74], [-9.86, -7.97, 14.74], [-7.89, -9.11, 16.99], [-5.92, -5.69, 16.99], [-3.95, -6.83, 18.47], [-7.89, -6.83, 18.47], [-5.92, -7.97, 19.95], [-9.86, -7.97, 19.95], [-5.92, -5.69, 22.21], [-7.89, -9.11, 22.21], [-7.92, -6.85, 24.45], [-13.78, -3.4, 24.48], [-9.88, -7.99, 26.01], [-5.91, -7.97, 25.93], [-5.94, -5.7, 27.42], [-7.85, -9.08, 27.53], [-7.75, -6.74, 29.21], [-13.9, -10.3, 7.57], [-7.87, 2.3, 9.5], [-11.87, -11.41, 9.43], [-11.82, -9.1, 10.94], [-5.93, 1.13, 11.02], [-13.78, -10.23, 12.51], [-9.9, -10.26, 12.49], [-11.84, -11.39, 14.74], [-7.89, 2.28, 14.74], [-5.92, 1.14, 16.99], [-11.84, -9.11, 16.99], [-9.86, -10.25, 18.47], [-13.81, -10.25, 18.47], [-11.84, -11.39, 19.95], [-7.89, 2.28, 19.95], [-11.84, -9.11, 22.21], [-5.92, 1.14, 22.21], [-13.84, -10.26, 24.46], [-9.82, -10.23, 24.49], [-7.91, 2.27, 26.02], [-11.82, -11.37, 25.93], [-11.85, -9.11, 27.48], [-5.88, 1.13, 27.48], [-13.72, -10.26, 29.35], [-4.04, -0.05, 7.57], [-5.89, -1.12, 9.5], [-2.01, -1.16, 9.43], [-9.85, -12.52, 10.94], [-3.96, -2.28, 11.02], [-3.92, 0.02, 12.51], [-0.03, -0.01, 12.49], [-1.97, -1.14, 14.74], [-5.92, -1.14, 14.74], [-3.95, -2.28, 16.99], [-9.86, -12.53, 16.99], [-7.89, -13.67, 18.47], [-3.95, 0.0, 18.47], [-1.97, -1.14, 19.95], [-5.92, -1.14, 19.95], [-9.86, -12.53, 22.21], [-3.95, -2.28, 22.21], [-3.96, -0.0, 24.44], [-17.73, -10.23, 24.49], [-5.95, -1.14, 25.96], [-1.96, -1.13, 25.95], [-9.9, -12.54, 27.47], [-3.95, -2.23, 27.48], [-3.86, 0.04, 29.31], [-9.96, -3.47, 7.57], [-11.81, -4.54, 9.5], [-7.93, -4.57, 9.43], [-7.88, -2.27, 10.94], [-9.88, -5.7, 11.02], [-9.83, -3.39, 12.51], [-5.95, -3.43, 12.49], [-7.89, -4.56, 14.74], [-11.84, -4.56, 14.74], [-9.86, -5.69, 16.99], [-7.89, -2.28, 16.99], [-5.92, -3.42, 18.47], [-9.86, -3.42, 18.47], [-7.89, -4.56, 19.95], [-11.84, -4.56, 19.95], [-7.89, -2.28, 22.21], [-9.86, -5.69, 22.21], [-9.92, -3.42, 24.47], [-5.89, -3.41, 24.44], [-11.86, -4.56, 26.02], [-7.88, -4.53, 25.91], [-7.9, -2.3, 27.45], [-9.82, -5.66, 27.52], [-9.83, -3.42, 29.34], [-6.01, -10.3, 7.57], [-7.87, -11.37, 9.5], [-13.85, -7.99, 9.43], [-13.8, -5.68, 10.94], [-15.8, -9.12, 11.02], [-15.75, -6.81, 12.51], [-11.87, -6.85, 12.49], [-13.81, -7.97, 14.74], [-7.89, -11.39, 14.74], [-15.78, -9.11, 16.99], [-13.81, -5.69, 16.99], [-11.84, -6.83, 18.47], [-5.92, -10.25, 18.47], [-13.81, -7.97, 19.95], [-7.89, -11.39, 19.95], [-13.81, -5.69, 22.21], [-15.78, -9.11, 22.21], [-5.94, -10.28, 24.48], [-11.82, -6.81, 24.49], [-7.9, -11.41, 26.04], [-13.79, -7.97, 25.97], [-13.83, -5.7, 27.51], [-15.73, -9.12, 27.56], [-15.65, -6.73, 29.37], [-2.07, -3.47, 7.57], [-3.92, -4.54, 9.5], [-9.9, -1.16, 9.43], [-9.85, 1.15, 10.94], [-11.85, -2.28, 11.02], [-11.81, 0.02, 12.51], [-7.92, -0.01, 12.49], [-9.86, -1.14, 14.74], [-3.95, -4.56, 14.74], [-11.84, -2.28, 16.99], [-9.86, 1.14, 16.99], [-7.89, 0.0, 18.47], [-1.97, -3.42, 18.47], [-9.86, -1.14, 19.95], [-3.95, -4.56, 19.95], [-9.86, 1.14, 22.21], [-11.84, -2.28, 22.21], [-1.99, -3.43, 24.47], [-7.9, 0.03, 24.46], [-3.96, -4.55, 26.0], [-9.85, -1.12, 25.98], [-9.89, 1.13, 27.52], [-11.83, -2.25, 27.57], [-1.93, -3.33, 29.38], [-1.63, 0.27, 48.43], [-7.42, -11.05, 48.42], [-7.42, -11.05, 45.29], [-1.63, 0.27, 45.3], [-1.63, 0.27, 42.09], [-7.42, -11.05, 42.09], [-7.42, -11.05, 38.88], [-1.63, 0.27, 38.88], [-1.61, 0.26, 35.66], [-7.43, -11.04, 35.66], [-7.46, -11.05, 32.5], [-1.62, 0.24, 32.52], [-6.31, -0.16, 48.43], [-12.1, -11.48, 48.42], [-12.1, -11.47, 45.29], [-6.31, -0.15, 45.3], [-6.31, -0.16, 42.09], [-12.11, -11.48, 42.09], [-12.11, -11.48, 38.88], [-6.31, -0.16, 38.88], [-6.32, -0.16, 35.67], [-12.11, -11.48, 35.68], [-12.09, -11.49, 32.55], [-6.32, -0.14, 32.55], [-11.0, -0.59, 48.43], [-8.9, 1.76, 48.42], [-8.9, 1.77, 45.29], [-11.0, -0.58, 45.3], [-11.0, -0.59, 42.09], [-8.9, 1.76, 42.09], [-8.9, 1.76, 38.88], [-11.0, -0.59, 38.88], [-10.99, -0.59, 35.66], [-8.9, 1.77, 35.64], [-8.9, 1.76, 32.45], [-10.94, -0.63, 32.55], [-5.82, -4.43, 48.43], [-3.72, -2.08, 48.42], [-3.72, -2.08, 45.29], [-5.82, -4.42, 45.3], [-5.82, -4.43, 42.09], [-3.72, -2.08, 42.09], [-3.72, -2.08, 38.88], [-5.82, -4.43, 38.88], [-5.8, -4.43, 35.69], [-3.72, -2.07, 35.67], [-3.76, -2.08, 32.53], [-5.81, -4.44, 32.57], [-10.5, -4.86, 48.43], [-8.41, -2.51, 48.42], [-8.4, -2.51, 45.29], [-10.5, -4.85, 45.3], [-10.5, -4.86, 42.09], [-8.41, -2.51, 42.09], [-8.41, -2.51, 38.88], [-10.5, -4.86, 38.88], [-10.52, -4.86, 35.67], [-8.4, -2.52, 35.68], [-8.35, -2.52, 32.55], [-10.51, -4.87, 32.54], [-5.32, -8.7, 48.43], [-13.09, -2.94, 48.42], [-13.09, -2.93, 45.29], [-5.32, -8.69, 45.3], [-5.33, -8.7, 42.09], [-13.09, -2.94, 42.09], [-13.09, -2.94, 38.88], [-5.33, -8.7, 38.88], [-5.31, -8.71, 35.66], [-13.09, -2.93, 35.66], [-13.09, -2.94, 32.49], [-5.32, -8.68, 32.53], [-10.01, -9.13, 48.43], [-7.91, -6.78, 48.42], [-7.91, -6.78, 45.29], [-10.01, -9.12, 45.3], [-10.01, -9.13, 42.09], [-7.91, -6.78, 42.09], [-7.91, -6.78, 38.88], [-10.01, -9.13, 38.88], [-10.03, -9.13, 35.68], [-7.91, -6.78, 35.75], [-7.92, -6.78, 32.68], [-10.02, -9.13, 32.57], [-14.69, -9.56, 48.43], [-12.6, -7.21, 48.42], [-12.6, -7.2, 45.29], [-14.7, -9.55, 45.3], [-14.7, -9.56, 42.09], [-12.6, -7.21, 42.09], [-12.6, -7.21, 38.88], [-14.7, -9.56, 38.88], [-14.7, -9.55, 35.65], [-12.6, -7.21, 35.62], [-12.58, -7.21, 32.39], [-14.74, -9.51, 32.52]], "relaxed_positions_A": [[-7.98, -6.88, 7.57], [-9.84, -7.95, 9.5], [-5.95, -7.99, 9.43], [-5.91, -5.68, 10.94], [-7.91, -9.12, 11.02], [-7.86, -6.81, 12.51], [-3.98, -6.85, 12.49], [-5.92, -7.97, 14.74], [-9.86, -7.97, 14.74], [-7.89, -9.11, 16.99], [-5.92, -5.69, 16.99], [-3.95, -6.83, 18.47], [-7.89, -6.83, 18.47], [-5.92, -7.97, 19.95], [-9.86, -7.97, 19.95], [-5.92, -5.69, 22.21], [-7.89, -9.11, 22.21], [-7.91, -6.85, 24.46], [-13.78, -3.4, 24.48], [-9.88, -7.99, 25.97], [-5.9, -7.97, 25.91], [-5.93, -5.7, 27.38], [-7.85, -9.09, 27.45], [-7.78, -6.76, 29.17], [-13.9, -10.3, 7.57], [-7.87, 2.3, 9.5], [-11.87, -11.41, 9.43], [-11.82, -9.1, 10.94], [-5.93, 1.13, 11.02], [-13.78, -10.23, 12.51], [-9.9, -10.26, 12.49], [-11.84, -11.39, 14.74], [-7.89, 2.28, 14.74], [-5.92, 1.14, 16.99], [-11.84, -9.11, 16.99], [-9.86, -10.25, 18.47], [-13.81, -10.25, 18.47], [-11.84, -11.39, 19.95], [-7.89, 2.28, 19.95], [-11.84, -9.11, 22.21], [-5.92, 1.14, 22.21], [-13.83, -10.26, 24.46], [-9.82, -10.24, 24.49], [-7.9, 2.27, 25.97], [-11.82, -11.38, 25.92], [-11.84, -9.12, 27.4], [-5.89, 1.13, 27.42], [-13.75, -10.25, 29.3], [-4.04, -0.05, 7.57], [-5.89, -1.12, 9.5], [-2.01, -1.16, 9.43], [-9.85, -12.52, 10.94], [-3.96, -2.28, 11.02], [-3.92, 0.02, 12.51], [-0.03, -0.01, 12.49], [-1.97, -1.14, 14.74], [-5.92, -1.14, 14.74], [-3.95, -2.28, 16.99], [-9.86, -12.53, 16.99], [-7.89, -13.67, 18.47], [-3.95, 0.0, 18.47], [-1.97, -1.14, 19.95], [-5.92, -1.14, 19.95], [-9.86, -12.53, 22.21], [-3.95, -2.28, 22.21], [-3.96, -0.01, 24.45], [-17.73, -10.23, 24.49], [-5.94, -1.15, 25.94], [-1.96, -1.13, 25.93], [-9.89, -12.54, 27.41], [-3.95, -2.24, 27.42], [-3.88, 0.03, 29.26], [-9.96, -3.47, 7.57], [-11.81, -4.54, 9.5], [-7.93, -4.57, 9.43], [-7.88, -2.27, 10.94], [-9.88, -5.7, 11.02], [-9.83, -3.39, 12.51], [-5.95, -3.43, 12.49], [-7.89, -4.56, 14.74], [-11.84, -4.56, 14.74], [-9.86, -5.69, 16.99], [-7.89, -2.28, 16.99], [-5.92, -3.42, 18.47], [-9.86, -3.42, 18.47], [-7.89, -4.56, 19.95], [-11.84, -4.56, 19.95], [-7.89, -2.28, 22.21], [-9.86, -5.69, 22.21], [-9.9, -3.42, 24.47], [-5.89, -3.41, 24.45], [-11.85, -4.56, 25.97], [-7.88, -4.53, 25.91], [-7.9, -2.29, 27.39], [-9.84, -5.67, 27.44], [-9.85, -3.43, 29.29], [-6.01, -10.3, 7.57], [-7.87, -11.37, 9.5], [-13.85, -7.99, 9.43], [-13.8, -5.68, 10.94], [-15.8, -9.12, 11.02], [-15.75, -6.81, 12.51], [-11.87, -6.85, 12.49], [-13.81, -7.97, 14.74], [-7.89, -11.39, 14.74], [-15.78, -9.11, 16.99], [-13.81, -5.69, 16.99], [-11.84, -6.83, 18.47], [-5.92, -10.25, 18.47], [-13.81, -7.97, 19.95], [-7.89, -11.39, 19.95], [-13.81, -5.69, 22.21], [-15.78, -9.11, 22.21], [-5.94, -10.28, 24.48], [-11.82, -6.81, 24.49], [-7.89, -11.41, 26.0], [-13.79, -7.98, 25.95], [-13.82, -5.7, 27.43], [-15.74, -9.12, 27.48], [-15.62, -6.71, 29.33], [-2.07, -3.47, 7.57], [-3.92, -4.54, 9.5], [-9.9, -1.16, 9.43], [-9.85, 1.15, 10.94], [-11.85, -2.28, 11.02], [-11.81, 0.02, 12.51], [-7.92, -0.01, 12.49], [-9.86, -1.14, 14.74], [-3.95, -4.56, 14.74], [-11.84, -2.28, 16.99], [-9.86, 1.14, 16.99], [-7.89, 0.0, 18.47], [-1.97, -3.42, 18.47], [-9.86, -1.14, 19.95], [-3.95, -4.56, 19.95], [-9.86, 1.14, 22.21], [-11.84, -2.28, 22.21], [-1.99, -3.43, 24.48], [-7.89, 0.02, 24.47], [-3.96, -4.55, 25.96], [-9.85, -1.13, 25.95], [-9.88, 1.13, 27.43], [-11.83, -2.26, 27.48], [-1.9, -3.33, 29.33], [-1.63, 0.27, 48.41], [-7.42, -11.04, 48.41], [-7.42, -11.04, 45.27], [-1.63, 0.28, 45.28], [-1.63, 0.27, 42.07], [-7.42, -11.05, 42.07], [-7.42, -11.05, 38.86], [-1.63, 0.27, 38.86], [-1.62, 0.27, 35.66], [-7.43, -11.04, 35.64], [-7.48, -11.05, 32.48], [-1.64, 0.24, 32.52], [-6.31, -0.15, 48.41], [-12.11, -11.47, 48.41], [-12.11, -11.47, 45.27], [-6.31, -0.15, 45.28], [-6.32, -0.15, 42.07], [-12.11, -11.47, 42.07], [-12.11, -11.47, 38.86], [-6.32, -0.15, 38.86], [-6.32, -0.15, 35.66], [-12.11, -11.47, 35.66], [-12.09, -11.47, 32.52], [-6.3, -0.13, 32.54], [-11.0, -0.58, 48.41], [-8.9, 1.77, 48.41], [-8.9, 1.77, 45.27], [-11.0, -0.57, 45.28], [-11.0, -0.58, 42.07], [-8.9, 1.77, 42.07], [-8.9, 1.77, 38.86], [-11.0, -0.58, 38.86], [-10.99, -0.58, 35.65], [-8.9, 1.77, 35.62], [-8.9, 1.77, 32.44], [-10.95, -0.62, 32.51], [-5.82, -4.43, 48.41], [-3.72, -2.08, 48.41], [-3.72, -2.07, 45.27], [-5.82, -4.42, 45.28], [-5.82, -4.43, 42.07], [-3.73, -2.08, 42.07], [-3.73, -2.08, 38.86], [-5.82, -4.43, 38.86], [-5.81, -4.43, 35.68], [-3.72, -2.08, 35.65], [-3.76, -2.08, 32.51], [-5.81, -4.44, 32.56], [-10.51, -4.85, 48.41], [-8.41, -2.5, 48.41], [-8.41, -2.5, 45.27], [-10.51, -4.85, 45.28], [-10.51, -4.85, 42.07], [-8.41, -2.5, 42.07], [-8.41, -2.5, 38.86], [-10.51, -4.85, 38.86], [-10.52, -4.84, 35.67], [-8.4, -2.51, 35.66], [-8.35, -2.51, 32.52], [-10.51, -4.85, 32.53], [-5.33, -8.7, 48.41], [-13.09, -2.93, 48.41], [-13.09, -2.93, 45.27], [-5.33, -8.69, 45.28], [-5.33, -8.7, 42.07], [-13.1, -2.93, 42.07], [-13.1, -2.93, 38.86], [-5.33, -8.7, 38.86], [-5.32, -8.71, 35.66], [-13.1, -2.93, 35.63], [-13.12, -2.93, 32.45], [-5.34, -8.69, 32.51], [-10.01, -9.12, 48.41], [-7.92, -6.77, 48.41], [-7.91, -6.77, 45.27], [-10.01, -9.12, 45.28], [-10.01, -9.12, 42.07], [-7.92, -6.77, 42.07], [-7.92, -6.77, 38.86], [-10.01, -9.12, 38.86], [-10.03, -9.13, 35.68], [-7.92, -6.77, 35.73], [-7.93, -6.77, 32.66], [-10.03, -9.12, 32.56], [-14.7, -9.55, 48.41], [-12.6, -7.2, 48.41], [-12.6, -7.2, 45.27], [-14.7, -9.54, 45.28], [-14.7, -9.55, 42.07], [-12.6, -7.2, 42.07], [-12.6, -7.2, 38.86], [-14.7, -9.55, 38.86], [-14.71, -9.55, 35.65], [-12.6, -7.2, 35.63], [-12.57, -7.2, 32.46], [-14.73, -9.51, 32.51]], "largest_force_eV_per_A": 0.067}, "notes_on_the_results": {"warnings": ["TlErS₂'s bare levels, and so the dipole, are those of its partly filled plane, and may be far from a real surface's. So may the line-up, where the crystals hardly bond."]}, "run_times": ["structure search with the learned potential PET-MAD and D3 (240 atoms): 267 s on 16 vCPUs (AMD EPYC).", "r²SCAN+rVV10 potentials and edges of a bulk crystal in our DFT code, 2 runs (2 to 4 atoms): 5 s each on 16 vCPUs (AMD EPYC).", "HSE06 band edges of a bulk crystal in our DFT code (4 atoms): 23 s on 16 vCPUs (AMD EPYC).", "HSE06 band edges of a bulk crystal in our DFT code (2 atoms): 8 s on 16 vCPUs (AMD EPYC).", "r²SCAN+rVV10 relaxation of a slab in our DFT code, 3 runs (96 to 240 atoms): 97 to 970 s each on 16 vCPUs (AMD EPYC).", "r²SCAN+rVV10 single point of a slab in our DFT code, 3 runs (96 to 240 atoms): 39 to 337 s each on 16 vCPUs (AMD EPYC)."]}